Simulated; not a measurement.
{"series": "Adsorption of BCl3 on H-ended Si, beyond DFT", "what_changes": "the face", "about": "These values are gathered from the members' own records, and the series may have further members that aren't given here. A pair of members is compared in the methods that have both. The methods disagree on it if two put it in opposite orders, each by more than any stated margin, and it's otherwise too close to tell if one is within that margin. Signs are counted likewise. A percentage is null where the mean size is within the margin. Agreement between methods doesn't show that they're right.", "quantities": [{"quantity": "adsorption energy, in eV", "methods_and_checks": ["Plane-wave PAW DFT, with one adsorbate in a periodic slab's cell. A learned potential proposed the poses, r²SCAN+rVV10 relaxed the best, and the other functionals took its lowest structure, which they relaxed again on metals and left as it was elsewhere, so another form may be lower in them. Each value is for the lowest structure found in which the adsorbate stays whole, counted from the clean slab and the free adsorbate, and is negative for binding. A member that reacted in every start, or in effect in its lowest structure, is missing. Reactions weren't searched for and no barrier was calculated, so a member with no remark on a lower product may be only metastable too. Members can also differ in their cell, as each one's coverage shows, and unlike surfaces in their slab's thickness and in how fully they're ended. The methods beyond DFT are single points on r²SCAN+rVV10's structures. The RPA takes the whole slab and PBEsol's orbitals, and rSE adds renormalised single excitations. A CCSD(T)-corrected value is RPA+rSE's on the slab, or failing that r²SCAN+rVV10's, plus CCSD(T)'s difference from it on a capped cluster."], "members": [{"member": "Si(100)-(2×1), with one H on each dimer atom", "note": "0.8 per nm²; no bond to the surface; in r²SCAN+rVV10 its class is unchecked against measurements; in CCSD(T) its class is unchecked against measurements", "CCSD(T)-corrected": -0.28, "RPA+rSE": -0.27, "RPA": -0.21, "r²SCAN+rVV10": -0.26, "rev-vdW-DF2": -0.26, "RPBE-D3": -0.25, "HSE06-D3": -0.36, "ωB97M-V": -0.33}, {"member": "Si(111), with one H on each top Si atom", "note": "0.9 per nm²; no bond to the surface; in r²SCAN+rVV10 its class is unchecked against measurements; in CCSD(T) its class is unchecked against measurements", "CCSD(T)-corrected": -0.25, "RPA+rSE": -0.25, "RPA": -0.21, "r²SCAN+rVV10": -0.24, "rev-vdW-DF2": -0.26, "RPBE-D3": -0.25, "HSE06-D3": -0.35, "ωB97M-V": -0.31}], "agreement": {"margin": 0.05, "all methods": {"on_each_member's_sign": {"agree": 2, "disagree": 0}, "on_each_pair's_order": {"agree": 0, "disagree": 0, "too_close_to_tell": 1}}, "RPA+rSE against CCSD(T)-corrected": {"on_each_member's_sign": {"agree": 2, "disagree": 0}, "on_each_pair's_order": {"agree": 0, "disagree": 0, "too_close_to_tell": 1}, "mean_difference": 0.005, "mean_absolute_difference_as_percent_of_the_mean_size": 1.9, "mean_absolute_difference_in_changes_between_members_as_percent_of_their_mean_size": null}, "RPA against CCSD(T)-corrected": {"on_each_member's_sign": {"agree": 2, "disagree": 0}, "on_each_pair's_order": {"agree": 0, "disagree": 0, "too_close_to_tell": 1}, "mean_difference": 0.055, "mean_absolute_difference_as_percent_of_the_mean_size": 20.8, "mean_absolute_difference_in_changes_between_members_as_percent_of_their_mean_size": null}, "r²SCAN+rVV10 against CCSD(T)-corrected": {"on_each_member's_sign": {"agree": 2, "disagree": 0}, "on_each_pair's_order": {"agree": 0, "disagree": 0, "too_close_to_tell": 1}, "mean_difference": 0.015, "mean_absolute_difference_as_percent_of_the_mean_size": 5.7, "mean_absolute_difference_in_changes_between_members_as_percent_of_their_mean_size": null}, "rev-vdW-DF2 against CCSD(T)-corrected": {"on_each_member's_sign": {"agree": 2, "disagree": 0}, "on_each_pair's_order": {"agree": 0, "disagree": 0, "too_close_to_tell": 1}, "mean_difference": 0.005, "mean_absolute_difference_as_percent_of_the_mean_size": 5.7, "mean_absolute_difference_in_changes_between_members_as_percent_of_their_mean_size": null}, "RPBE-D3 against CCSD(T)-corrected": {"on_each_member's_sign": {"agree": 2, "disagree": 0}, "on_each_pair's_order": {"agree": 0, "disagree": 0, "too_close_to_tell": 1}, "mean_difference": 0.015, "mean_absolute_difference_as_percent_of_the_mean_size": 5.7, "mean_absolute_difference_in_changes_between_members_as_percent_of_their_mean_size": null}, "HSE06-D3 against CCSD(T)-corrected": {"on_each_member's_sign": {"agree": 2, "disagree": 0}, "on_each_pair's_order": {"agree": 0, "disagree": 0, "too_close_to_tell": 1}, "mean_difference": -0.09, "mean_absolute_difference_as_percent_of_the_mean_size": 34.0, "mean_absolute_difference_in_changes_between_members_as_percent_of_their_mean_size": null}, "ωB97M-V against CCSD(T)-corrected": {"on_each_member's_sign": {"agree": 2, "disagree": 0}, "on_each_pair's_order": {"agree": 0, "disagree": 0, "too_close_to_tell": 1}, "mean_difference": -0.055, "mean_absolute_difference_as_percent_of_the_mean_size": 20.8, "mean_absolute_difference_in_changes_between_members_as_percent_of_their_mean_size": null}}}]}